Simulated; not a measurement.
{"material": "Pm-3m YbPd(110) on Pm-3m KMnF₃(110)", "family": "metals on semiconductors and insulators", "design": {"substrate": "KMnF3", "film": "YbPd", "fit": 1}, "method": "Our DFT code. r²SCAN+rVV10 with PAW at 480 eV and a dipole correction, on two stoichiometric slabs that meet at one interface, in vacuum. A metal's slab is about 12 Å thick, and another's about 18 to 22 Å, or less in the densest crystals. The learned potential PET-MAD, with D3, thins the strained film, relaxes each slab's far face, and searches the placings of a few stored endings. It moves a magnetic metal, and some other magnets, only as a whole, and those thin as a usual metal does. For up to three pairs of endings, DFT then relaxes up to 6 Å on each side of the interface, with the rest of the film rigid, and the same atoms of each slab alone. The values are those of the pair with the highest work of separation less the cost of its two cuts, which is the potential's less what the bare slabs gain in DFT. Band edges are the unstrained bulk crystals' in HSE06, plus spin–orbit shifts from r²SCAN in VASP where an element is as heavy as Cu (in a magnet, only with Se, Br, Te or I). They are lined up by the atoms' potentials in each slab's middle, and followed to the interface along any field there. Where a metal's carriers enter r²SCAN's own bands, they are read just behind the relaxed atoms. The crystals were relaxed once beforehand in VASP's r²SCAN+rVV10, and PET-MAD ranked their faces.", "check_against_measurements": {"summary": "The barriers were compared with published measurements on 249 pairs, whatever face was measured and with a pair's two barriers related by its measured gap, and were 0.45 eV off for electrons and 0.53 for holes (root mean square), with the largest misses on wide gaps. Their differences between two substrates under one metal beat predicting none, though for electrons only narrowly without the gaps of over 5 eV, but those between two metals on one substrate didn't: they were 0.44 eV off against 0.38, though 70% of those measured at 0.2 eV or more had the right sign. The works were compared with those of 62 pairs, mostly from liquid drops on ceramics or glass and then raised by 28% (the median by which the solid metals' calculated surface energies exceed their liquids' measured surface tensions), and were 0.76 J/m² too high on average, most of all on nitrides, SiC and diamond, and their differences were worse than predicting none (1.04 against 0.54 J/m²). The dipole is unchecked. Where two metals' barriers were calculated to differ by 0.65 eV or more, the measured difference was typically a third of that, so a ranking of metals is the calculation's, and may not hold in real contacts. The 25 electron barriers that were calculated at 0.6 eV or less, with 1.5 eV or more for holes, were 0.5 eV too low on average. About a fifth of the library was added after this comparison: most of its magnets, ordered alloys and semimetals, every crystal of over 24 atoms, and those with Pr, Nd or a noble gas. Eleven electron barriers with those metals, seven of them Cr's, were then 0.77 eV off, or 0.43 without Cr on BN, which was 2.2 eV too low. Three more were stopped unfinished.", "properties": {"electron barrier": {"bar": "missed, with an error in a change of substrate of 0.63 eV, against a bar of 0.40 and 1.31 for predicting no change", "least_change_taken_as_resolved": "0.65 eV"}, "hole barrier": {"bar": "missed, with an error in a change of substrate of 0.80 eV, against a bar of 0.40 and 1.71 for predicting no change", "least_change_taken_as_resolved": "0.8 eV"}}, "failed": {"a barrier's change between two metals on one substrate": "an error of 0.44 eV, against a bar of 0.40 and 0.38 for predicting no change", "work of separation": "an error in a change of 1.04 J/m², against a bar of 0.45 and 0.54 for predicting no change"}}, "known_limit": "Against measurements of liquid metals on crystals with a gap, this method's works of separation did worse than predicting no change. They are those of ideal, clean faces, and can be many times the measured ones, above all on diamond, SiC and nitrides. Our DFT code often warns that a k-mesh, which is shifted off Γ, lacks the crystal's symmetry. For 107 bulk crystals with that warning, the HSE06 gaps were within 0.1 eV of VASP's. Its effect on the slabs is untested.", "no_result": "The electrons did not reach self-consistency.", "run_times": ["structure search with the learned potential PET-MAD and D3 (100 atoms): 180 s on 16 vCPUs (Intel Xeon).", "r²SCAN+rVV10 potentials and edges of a bulk crystal in our DFT code (10 atoms): 7 s on 16 vCPUs (AMD EPYC).", "HSE06 band edges of a bulk crystal in our DFT code (10 atoms): 36 s on 16 vCPUs (Intel Xeon).", "a step, with no result: 12,325 s on 16 vCPUs (AMD EPYC).", "r²SCAN+rVV10 relaxation of a slab in our DFT code (70 atoms): 202 s on 16 vCPUs (AMD EPYC).", "r²SCAN+rVV10 relaxation of a slab in our DFT code (30 atoms): 294 s on 16 vCPUs (Intel Xeon).", "r²SCAN+rVV10 single point of a slab in our DFT code (70 atoms): 181 s on 16 vCPUs (Intel Xeon).", "r²SCAN+rVV10 single point of a slab in our DFT code (30 atoms): 145 s on 16 vCPUs (AMD EPYC)."]}